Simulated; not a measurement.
{"material": "amorphous La₆₂Si₂₀Al₁₈ oxide", "family": "silicate, aluminate and oxynitride glasses", "design": {"Al": 18, "Mg": 0, "Sr": 0, "La": 62, "Y": 0, "Sc": 0, "Ta": 0, "Ti": 0, "nitrogen": 0}, "nominal_atomic_percent": {"La": 23.85, "Si": 7.69, "Al": 6.92, "O": 61.54}, "method": "One small cell of this glass, which a learned potential quenched from the melt. r²SCAN in the DFT code relaxed the atoms without spin, in a cell whose volume the potential had set, and HSE06 was run on the result. A gap lies between a cell's highest filled and lowest empty levels at Γ, so tail and defect states count. The formation energy is from the elements' crystals and O₂ and N₂ molecules, with no correction. The quench is many orders of magnitude faster than any real melt's, and the glass has no hydrogen or pores, so a deposited film may be denser or lighter. This composition may crystallise or unmix when it is really melted.", "check_against_measurements": "None of these values has been checked against measurements.", "atoms_in_the_cell": {"Al": 5, "La": 19, "O": 48, "Si": 6}, "shows_crystalline_order": false, "formation_energy_ev_per_atom": -3.454, "r2scan_gap_ev": 4.118, "hse06_gap_ev": 5.202, "relaxation": {"converged": true, "steps": 7, "energy_change_ev": -0.095, "largest_force_left_ev_per_angstrom": 0.048}, "structure_from_the_learned_potential": {"cubic_cell_side_angstrom": 10.618, "positions_angstrom": {"Al": [[8.126, 5.577, 7.96], [4.982, 6.646, 6.903], [8.193, 2.572, 8.172], [5.739, 0.142, 0.449], [10.317, 7.563, 8.15]], "La": [[10.35, 8.419, 4.067], [9.688, 4.821, 5.125], [5.867, 4.916, 9.844], [6.756, 7.843, 4.456], [9.581, 1.102, 5.159], [5.933, 3.755, 5.716], [1.947, 10.594, 1.988], [2.254, 4.737, 8.984], [4.414, 1.708, 8.671], [2.478, 2.732, 5.478], [0.846, 10.596, 8.284], [3.075, 6.567, 3.164], [3.973, 3.035, 2.016], [8.749, 5.97, 1.303], [7.839, 2.57, 2.255], [3.199, 9.587, 5.67], [7.509, 9.581, 7.591], [4.055, 8.5, 9.427], [9.167, 9.852, 0.73]], "O": [[0.162, 0.947, 0.063], [0.988, 2.386, 8.671], [10.599, 7.77, 1.308], [9.047, 2.631, 9.712], [1.988, 4.78, 2.181], [3.415, 0.911, 3.764], [1.552, 2.28, 2.263], [1.013, 6.468, 4.67], [9.973, 4.067, 2.458], [3.592, 3.441, 7.386], [2.624, 7.087, 0.699], [6.882, 4.355, 1.371], [6.452, 2.755, 8.35], [5.821, 1.825, 3.29], [0.583, 3.687, 0.238], [5.065, 9.281, 1.125], [9.111, 6.773, 7.168], [8.513, 9.402, 5.394], [5.374, 9.877, 4.36], [3.961, 3.948, 4.212], [0.291, 2.946, 5.079], [0.973, 7.977, 6.913], [4.297, 1.144, 0.557], [5.91, 10.301, 9.341], [8.792, 6.659, 3.742], [6.397, 5.653, 7.623], [3.236, 7.081, 5.896], [2.117, 8.819, 3.587], [8.242, 5.705, 9.693], [8.603, 4.034, 7.237], [9.582, 9.047, 8.813], [3.132, 10.272, 8.003], [5.534, 8.353, 6.971], [4.889, 1.409, 5.811], [0.648, 6.855, 9.497], [3.926, 3.759, 10.322], [7.524, 8.169, 1.635], [8.671, 1.065, 7.365], [1.101, 0.256, 5.946], [3.967, 6.403, 8.402], [7.325, 0.596, 1.029], [5.601, 6.051, 5.306], [1.613, 9.227, 10.349], [10.16, 10.419, 2.785], [5.735, 7.122, 10.582], [8.021, 3.066, 4.557], [5.315, 7.159, 2.646], [1.297, 5.284, 6.892]], "Si": [[0.007, 2.411, 9.974], [5.002, 0.833, 4.264], [1.674, 6.658, 6.162], [5.924, 7.912, 1.353], [1.213, 7.694, 0.203], [0.845, 3.697, 1.898]]}}, "structure_relaxed_by_dft": {"cubic_cell_side_angstrom": 10.618, "positions_angstrom": {"Al": [[8.141, 5.581, 7.946], [4.991, 6.664, 6.893], [8.201, 2.586, 8.167], [5.739, 0.119, 0.47], [10.306, 7.549, 8.149]], "La": [[10.362, 8.421, 4.161], [9.661, 4.805, 5.122], [5.866, 4.934, 9.811], [6.761, 7.862, 4.402], [9.566, 1.117, 5.126], [5.915, 3.771, 5.74], [1.966, 10.563, 2.013], [2.283, 4.759, 9.031], [4.417, 1.717, 8.718], [2.46, 2.76, 5.52], [0.83, 10.594, 8.265], [3.105, 6.499, 3.237], [3.949, 3.024, 2.018], [8.764, 5.989, 1.288], [7.833, 2.583, 2.243], [3.218, 9.594, 5.684], [7.49, 9.609, 7.577], [4.049, 8.505, 9.424], [9.175, 9.842, 0.731]], "O": [[0.142, 0.946, 0.054], [1.011, 2.378, 8.668], [10.595, 7.734, 1.283], [9.071, 2.669, 9.698], [1.962, 4.773, 2.201], [3.417, 0.926, 3.764], [1.532, 2.272, 2.288], [1.014, 6.434, 4.692], [9.949, 4.049, 2.448], [3.658, 3.466, 7.387], [2.617, 7.026, 0.669], [6.897, 4.361, 1.363], [6.465, 2.768, 8.395], [5.806, 1.877, 3.295], [0.606, 3.669, 0.243], [5.036, 9.27, 1.144], [9.129, 6.758, 7.135], [8.491, 9.415, 5.408], [5.401, 9.916, 4.352], [3.909, 4.006, 4.208], [0.273, 2.951, 5.087], [0.973, 7.961, 6.912], [4.298, 1.127, 0.567], [5.892, 10.3, 9.352], [8.782, 6.691, 3.754], [6.413, 5.661, 7.591], [3.231, 7.081, 5.897], [2.142, 8.812, 3.592], [8.259, 5.721, 9.678], [8.584, 4.037, 7.211], [9.568, 9.035, 8.803], [3.112, 10.291, 7.991], [5.506, 8.378, 6.97], [4.891, 1.429, 5.809], [0.659, 6.846, 9.477], [3.94, 3.737, 10.329], [7.501, 8.181, 1.629], [8.681, 1.08, 7.349], [1.077, 0.226, 5.92], [3.988, 6.387, 8.401], [7.328, 0.575, 1.044], [5.577, 6.089, 5.273], [1.611, 9.21, 10.371], [10.196, 10.372, 2.789], [5.751, 7.153, 10.538], [8.02, 3.074, 4.56], [5.311, 7.099, 2.591], [1.34, 5.266, 6.923]], "Si": [[0.02, 2.409, 9.965], [5.001, 0.862, 4.263], [1.683, 6.638, 6.178], [5.91, 7.908, 1.329], [1.218, 7.668, 0.195], [0.826, 3.683, 1.905]]}}, "run_times": ["a learned potential's quench at 7 K/ps in LAMMPS, 4 melts to a run, 4 runs (398 to 403 atoms): 3,754 to 3,814 s each on 4 vCPUs (AMD EPYC).", "a learned potential's quench of 6 small cells in LAMMPS (78 atoms): 210 s on 4 vCPUs (AMD EPYC).", "r²SCAN relaxation, 6 runs (78 atoms): 32 to 100 s each on 16 vCPUs (AMD EPYC, Intel Xeon).", "r²SCAN single point, 6 runs (78 atoms): 8 to 29 s each on 16 vCPUs (AMD EPYC, Intel Xeon).", "HSE06 single point, 6 runs (78 atoms): 18 to 83 s each on 16 vCPUs (AMD EPYC, Intel Xeon)."]}